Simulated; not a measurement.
{"formula": "Ag3Ga2AlSe6", "space_group": "I-4", "property": "effective masses", "method": {"name": "r²SCAN without spin–orbit coupling or phonons, as the bare bands' conductivity masses, averaged over each edge's carriers at 300 K", "program": "The DFT code and BoltzTraP2 26.3.1", "known_error": "In our tests against HSE06 with spin–orbit coupling, r²SCAN's mean masses were 8% off for the electrons of 12 semiconductors and 13% off for the holes of nine, which were mostly too light."}, "notes": ["A carrier's mass is the harmonic mean over directions.", "The distance to the next band is the least at one k-point, among the states within 0.1 eV of the edge.", "The remaining notes are on the crystal's structure and ground state.", "r²SCAN puts Cu's and Ag's filled d levels too high, so such a compound's gap is typically 0.6 to 1.1 eV too narrow, and can close."], "values": {"electron_mass_mₑ": 0.14, "electron_masses_by_direction_mₑ": {"in the ab plane": 0.14, "along c": 0.13}, "electron_density_of_states_mass_mₑ": 0.13, "effective_density_of_conduction_states_at_300_K_per_cm3": 1.2e+18, "conduction_bottom_at": "Γ", "distance_to_the_next_conduction_band_eV": 1.37, "hole_mass_mₑ": 0.77, "hole_masses_by_direction_mₑ": {"in the ab plane": 1.1, "along c": 0.5}, "hole_density_of_states_mass_mₑ": 0.89, "effective_density_of_valence_states_at_300_K_per_cm3": 2.1e+19, "valence_top_at": "Γ", "distance_to_the_next_valence_band_eV": 0.1}, "structure": {"cell": {"a": 6.013, "c": 32.902}, "sites": [["Ag", "2a", 0, 0, 0], ["Ag", "2c", 0, 0.5, 0.25], ["Ag", "4e", 0, 0, 0.3341], ["Ag", "4f", 0, 0.5, 0.5832], ["Ga", "2b", 0, 0, 0.5], ["Ga", "2d", 0, 0.5, 0.75], ["Ga", "4e", 0, 0, 0.1667], ["Al", "4f", 0, 0.5, 0.0832], ["Se", "8g", 0.2147, 0.2506, 0.1244], ["Se", "8g", 0.2151, 0.251, 0.4581], ["Se", "8g", 0.2182, 0.2505, 0.7918]], "relaxed_in": "r²SCAN", "starting_structure": "a guess, made by putting other elements into another crystal's structure, and relaxing or resizing it with learned potentials"}, "ground_state": {"method": "r²SCAN", "program": "dft", "energy_above_hull_meV_per_atom": 0, "magnetic_order": "none"}, "run_times": {"this_property": ["r²SCAN single point with band energies, 6 runs (24 atoms, 25 k-points): from 23 s (bands at 21 k-points) to 3.1 min (bands at 320 k-points) on 16 vCPUs (AMD EPYC), summing to 11 min.", "BoltzTraP2, band interpolation and Boltzmann transport (24 atoms, 5 bands, 575 irreducible k-points): 10 s on 4 vCPUs (AMD EPYC).", "Together these used 3.0 vCPU-hours."]}}